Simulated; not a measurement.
{"material": "I4/mmm Ba₂HfS₄(001) on I4₁/a CaMoO₄(101)", "family": "junctions of semiconductors and insulators", "design": {"substrate": "CaMoO4", "film": "Ba2HfS4", "fit": 1}, "method": "One abrupt interface between two stoichiometric slabs in vacuum, at 0 K, with the film strained to the substrate. Indices are on the axes of each space group's standard setting. Each crystal was relaxed beforehand in r²SCAN+rVV10 in VASP. The learned potential PET-MAD ranked its faces and endings, and with D3 chose the arrangement, and but for magnetic metals and some other magnets set the film's thinning and inner displacements and each slab's far face, which DFT holds as they are. r²SCAN+rVV10 in our DFT code (PAW, 480 eV, dipole correction) relaxed up to 6 Å on each side of the interface, and the same atoms of each slab alone, for up to three pairs of endings. The values are those of the pair with the highest work of separation less the cost of its two cuts, which is the potential's less what the bare slabs gain in DFT. Band edges are those of the unstrained bulk crystals in HSE06, plus any spin–orbit shift from r²SCAN in VASP, lined up by the atoms' potentials in each slab's middle, and followed to the interface along any field there.", "check_against_measurements": {"summary": "The valence offsets were compared with published measurements on 103 pairs, whatever face was measured, and the conduction offsets on 40, many of them derived from measured gaps. They were 0.91 and 0.93 eV off (root mean square). Half of the valence offsets were within 0.38 eV, but 19 missed by over 1 eV, and the worst by 3.9 eV. Sorted afterwards, those with a face that is said to be made neutral by a partly filled plane, or with a warning of a field, did no better than predicting no change, and those with a gap of over 6 eV were about 1.2 eV off. The work and the dipole are unchecked. About a fifth of the library was added after this comparison: most of its magnets, ordered alloys and semimetals, every crystal of over 24 atoms, and those with Pr, Nd or a noble gas.", "properties": {"valence offset": {"bar": "missed, with a mean error in a change of 0.92 eV, against a bar of 0.35 and 1.76 for predicting no change", "least_change_taken_as_resolved": "0.95 eV"}, "conduction offset": {"bar": "missed, with a mean error in a change of 0.70 eV, against a bar of 0.35 and 1.42 for predicting no change", "least_change_taken_as_resolved": "0.95 eV"}}}, "known_limit": "Our DFT code often warns that a k-mesh, which is shifted off Γ, lacks the crystal's symmetry. For 107 bulk crystals with that warning, the HSE06 gaps were within 0.1 eV of VASP's. Its effect on the slabs is untested.", "warnings": ["Nothing tests how far the two crystals would react in time, or whether this interface could be grown. Other faces, endings or oxygen contents can give very different values."], "substrate": {"formula": "CaMoO4", "space_group": "I4_1/a", "lattice_lengths_A": [5.209, 5.209, 11.305], "face": "(101)", "cells_in_the_ending": 1, "outer_planes_before_relaxing": "CaO, O at 0.4 Å, O at 0.8 Å, Mo at 1.2 Å", "on_the_relaxed_bare_face": "each element's outermost atom lies at a depth of 0.0 Å for O, 0.4 Å for Ca and 1.2 Å for Mo", "hse06_gap_eV": 4.82, "r2scan_rvv10_gap_without_spin_orbit_coupling_eV": 3.75, "spin_orbit_coupling_included": true, "bare_ionisation_energy_eV": 6.98, "bare_electron_affinity_eV": 2.17}, "film": {"formula": "Ba2HfS4", "space_group": "I4/mmm", "lattice_lengths_A": [4.922, 4.922, 15.737], "face": "(001)", "cells_in_the_ending": 1, "outer_planes_before_relaxing": "S, Ba at 0.3 Å, HfS₂ at 2.6 Å", "on_the_relaxed_bare_face": "each element's outermost atom lies at a depth of 0.0 Å for S, 0.4 Å for Ba and 2.5 Å for Hf", "note": "The lattice lengths are the unstrained crystal's, and the bare levels the strained film's.", "hse06_gap_eV": 1.62, "r2scan_rvv10_gap_without_spin_orbit_coupling_eV": 1.15, "spin_orbit_coupling_included": true, "bare_ionisation_energy_eV": 4.87, "bare_electron_affinity_eV": 3.25}, "fit": "4 cells of Ba₂HfS₄(001) on 3 of CaMoO₄(101), with [1-10] along [11-1], in 97.3 Å² and 228 atoms; the film is strained by +4.5% and −3.9% in the plane and +0.1% along its normal", "values": {"valence_offset_eV": 2.46, "conduction_offset_eV": -0.74, "work_of_separation_J_per_m2": 0.76, "shortest_distance_across_A": 2.65, "interface_dipole_eV": 0.35, "alignment": "straddling (type I), with the lower conduction edge in Ba₂HfS₄ and the higher valence edge in Ba₂HfS₄"}, "standard_errors": {}, "definitions": {"valence_offset_eV": "The film's valence edge less the substrate's.", "conduction_offset_eV": "The film's conduction edge less the substrate's.", "work_of_separation_J_per_m2": "The energy to part the interface into two relaxed slabs, with the film still strained.", "shortest_distance_across_A": "The shortest distance between an atom of the substrate and one of the film.", "interface_dipole_eV": "How far joining raises the film's levels against the substrate's, from where a common vacuum level puts them."}, "search": ["the learned potential PET-MAD, with D3's dispersion, relaxed 32 placings, and has a work of separation of 0.82 J/m² for this one", "CaMoO₄ ends, before relaxing and in one cell of its face, in CaO, O at 0.4 Å, O at 0.8 Å, Mo at 1.2 Å", "Ba₂HfS₄ ends, before relaxing and in one cell of its face, in S, Ba at 0.3 Å, HfS₂ at 2.6 Å"], "other_endings": [], "bonding": "shortest distance across 2.65 Å (Ba–O, the film's atom first); contacts within 1.17 times their covalent radii and 0.7 Å of both atoms' shortest: Ba–O 4.1 per nm² at 2.65–2.93 Å, S–Ca 3.1 per nm² at 2.65–2.82 Å", "structure": {"cell_A": [[-2.605, 6.224, 0.0], [-13.023, -6.224, 0.0], [0.0, 0.0, 56.0]], "symbols": "Ca O O O Mo O O Mo O O O Ca Ca O O O Mo O O Mo O O O Ca Ca O O O Mo O O Mo O O O Ca Ca O O O Mo O O Mo O O O Ca Ca O O O Mo O O Mo O O O Ca Ca O O O Mo O O Mo O O O Ca Ca O O O Mo O O Mo O O O Ca Ca O O O Mo O O Mo O O O Ca Ca O O O Mo O O Mo O O O Ca Ca O O O Mo O O Mo O O O Ca Ca O O O Mo O O Mo O O O Ca Ca O O O Mo O O Mo O O O Ca S Ba Hf S S Ba S S Ba Hf S S Ba S S Ba Hf S S Ba S S Ba Hf S S Ba S S Ba Hf S S Ba S S Ba Hf S S Ba S S Ba Hf S S Ba S S Ba Hf S S Ba S S Ba Hf S S Ba S S Ba Hf S S Ba S S Ba Hf S S Ba S S Ba Hf S S Ba S", "substrate_atoms": 144, "positions_from_the_learned_potential_A": [[-7.76, 1.23, 7.94], [-3.68, 5.68, 7.51], [-7.19, 3.43, 7.92], [-4.51, 2.51, 8.43], [-5.25, -1.35, 8.68], [-3.85, -0.28, 9.02], [-6.46, 1.04, 9.76], [-5.2, 2.28, 10.02], [-3.48, 4.48, 10.22], [-6.03, 3.67, 10.74], [-9.1, 1.72, 11.09], [-2.61, -0.34, 11.18], [-7.82, 3.36, 12.33], [-6.47, 1.32, 12.42], [-4.41, -0.63, 12.8], [-4.41, 4.78, 13.17], [-5.21, 0.77, 13.54], [-9.16, 1.99, 13.86], [-6.47, 3.22, 14.4], [-5.21, 4.43, 14.72], [-6.01, 0.42, 15.09], [-3.4, -0.39, 15.46], [-3.95, 3.89, 15.85], [-7.81, 1.86, 15.91], [-5.21, -0.7, 17.09], [-6.47, 3.5, 17.14], [-9.62, 1.55, 17.53], [-7.01, 0.74, 17.9], [-5.21, 2.95, 18.27], [-3.95, 4.17, 18.59], [-3.87, -0.83, 19.13], [-7.81, 0.39, 19.45], [-6.01, 2.6, 19.82], [-8.61, 1.79, 20.19], [-1.37, -0.17, 20.59], [-5.22, -2.19, 20.63], [-5.22, 1.51, 21.78], [-3.95, -0.57, 21.98], [-4.4, 3.74, 22.31], [-6.97, 2.89, 22.74], [-2.62, -1.09, 23.03], [-6.6, 0.21, 23.27], [-9.22, 1.48, 24.02], [-7.84, 2.59, 24.26], [-3.26, -1.33, 24.67], [-5.81, -2.1, 24.89], [-6.75, 1.9, 25.5], [-10.48, -0.19, 25.08], [-2.55, 1.23, 7.94], [-11.49, -0.54, 7.51], [-1.99, 3.43, 7.92], [-12.32, -3.71, 8.43], [-2.64, 4.87, 8.68], [-14.27, -0.28, 9.02], [-1.25, 1.04, 9.76], [-13.01, -3.95, 10.02], [-11.29, -1.74, 10.22], [-13.85, -2.55, 10.74], [-3.89, 1.72, 11.09], [-13.03, -0.34, 11.18], [-2.61, 3.36, 12.33], [-1.26, 1.32, 12.42], [-14.83, -0.63, 12.8], [-12.22, -1.44, 13.17], [-13.02, -5.45, 13.54], [-3.95, 1.99, 13.86], [-14.28, -3.01, 14.4], [-13.02, -1.79, 14.72], [-0.8, 0.42, 15.09], [-13.82, -0.39, 15.46], [-11.76, -2.34, 15.85], [-2.6, 1.86, 15.91], [-2.6, 5.52, 17.09], [-14.28, -2.73, 17.14], [-4.41, 1.55, 17.53], [-1.81, 0.74, 17.9], [-13.02, -3.27, 18.27], [-11.76, -2.06, 18.59], [-14.28, -0.83, 19.13], [-2.6, 0.39, 19.45], [-13.82, -3.62, 19.82], [-3.4, 1.79, 20.19], [-11.76, -0.16, 20.57], [-2.61, 4.03, 20.61], [-13.03, -4.75, 21.76], [-14.35, -0.6, 21.89], [-12.21, -2.53, 22.21], [-1.74, 2.96, 22.73], [-13.06, -1.18, 22.97], [-1.37, 0.15, 23.25], [-3.86, 1.48, 23.91], [-2.54, 2.6, 24.28], [-13.77, -1.49, 24.57], [-3.29, 3.95, 25.14], [-1.39, 1.89, 25.44], [-5.17, 0.12, 25.08], [-12.97, 1.23, 7.94], [-6.29, -0.54, 7.51], [-9.8, -2.79, 7.92], [-9.72, 2.51, 8.43], [-10.46, -1.35, 8.68], [-9.06, -0.28, 9.02], [-11.67, 1.04, 9.76], [-10.41, 2.28, 10.02], [-6.08, -1.74, 10.22], [-8.64, -2.55, 10.74], [-11.7, -4.5, 11.09], [-7.82, -0.34, 11.18], [-10.42, -2.87, 12.33], [-11.68, 1.32, 12.42], [-9.62, -0.63, 12.8], [-7.01, -1.44, 13.17], [-10.42, 0.77, 13.54], [-11.76, -4.24, 13.86], [-9.08, -3.01, 14.4], [-7.81, -1.79, 14.72], [-11.22, 0.42, 15.09], [-8.61, -0.39, 15.46], [-6.55, -2.34, 15.85], [-10.42, -4.36, 15.91], [-10.42, -0.7, 17.09], [-9.08, -2.73, 17.14], [-12.22, -4.68, 17.53], [-12.22, 0.74, 17.9], [-7.81, -3.27, 18.27], [-6.55, -2.06, 18.59], [-9.08, -0.83, 19.13], [-13.02, 0.39, 19.45], [-8.61, -3.62, 19.82], [-11.22, -4.43, 20.19], [-6.56, -0.16, 20.59], [-10.41, -2.2, 20.62], [-10.41, 1.48, 21.79], [-9.13, -0.57, 21.96], [-6.97, -2.49, 22.28], [-9.53, -3.39, 22.69], [-7.79, -1.09, 23.01], [-11.83, 0.08, 23.26], [-11.76, -4.89, 23.84], [-10.39, -3.82, 24.19], [-8.5, -1.35, 24.61], [-11.13, -2.39, 24.85], [-11.97, 1.68, 25.47], [-2.62, 6.16, 25.11], [-4.18, 1.5, 48.49], [-5.48, 4.62, 48.07], [-4.18, 1.51, 45.97], [-1.9, 0.72, 45.91], [-5.15, -0.83, 45.94], [-5.48, 4.62, 43.69], [-4.18, 1.51, 43.38], [-5.48, 4.62, 40.61], [-4.18, 1.51, 40.3], [-5.48, 4.62, 38.06], [-5.16, -0.83, 38.05], [-1.9, 0.73, 38.05], [-4.18, 1.51, 35.81], [-5.48, 4.62, 35.5], [-4.18, 1.51, 32.73], [-5.48, 4.62, 32.42], [-4.15, 1.44, 30.08], [-6.53, 2.01, 30.12], [-3.64, 4.02, 29.84], [-5.82, 3.86, 27.33], [-4.34, 1.04, 27.57], [-10.69, -1.61, 48.49], [-11.99, 1.51, 48.07], [-10.69, -1.6, 45.97], [-8.41, -2.39, 45.91], [-11.66, -3.94, 45.94], [-11.99, 1.51, 43.69], [-10.69, -1.61, 43.38], [-11.99, 1.51, 40.61], [-10.69, -1.6, 40.3], [-11.99, 1.51, 38.06], [-11.67, -3.94, 38.05], [-8.41, -2.38, 38.05], [-10.69, -1.61, 35.81], [-11.99, 1.51, 35.5], [-10.69, -1.6, 32.73], [-11.99, 1.51, 32.42], [-10.74, -1.57, 30.23], [-13.1, -1.01, 30.25], [-9.83, 0.79, 30.32], [-11.94, 1.69, 28.09], [-10.63, -1.3, 27.69], [-8.74, 3.06, 48.49], [-7.43, -0.05, 48.07], [-8.74, 3.07, 45.97], [-6.46, 2.28, 45.91], [-9.71, 0.73, 45.94], [-7.44, -0.05, 43.69], [-8.74, 3.06, 43.38], [-7.43, -0.05, 40.61], [-8.74, 3.06, 40.3], [-7.44, -0.05, 38.06], [-9.71, 0.73, 38.05], [-6.46, 2.29, 38.05], [-8.74, 3.06, 35.81], [-7.43, -0.05, 35.5], [-8.74, 3.06, 32.73], [-7.43, -0.05, 32.42], [-8.72, 3.07, 30.19], [-8.37, -2.21, 30.26], [-4.89, -0.96, 30.16], [-7.56, -0.13, 28.04], [-8.94, 2.95, 27.71], [-15.25, -0.05, 48.49], [-13.95, -3.16, 48.07], [-15.25, -0.05, 45.97], [-12.97, -0.83, 45.91], [-3.2, 3.84, 45.94], [-13.95, -3.16, 43.69], [-15.25, -0.05, 43.38], [-13.95, -3.16, 40.61], [-15.25, -0.05, 40.3], [-13.95, -3.16, 38.06], [-3.2, 3.84, 38.05], [-12.97, -0.83, 38.05], [-15.25, -0.05, 35.81], [-13.95, -3.16, 35.5], [-15.25, -0.05, 32.73], [-13.95, -3.16, 32.42], [-15.35, -0.06, 30.12], [-1.73, 1.31, 29.98], [-11.51, -3.95, 30.21], [-13.61, -2.9, 27.62], [-14.87, 0.16, 27.65]], "relaxed_positions_A": [[-7.76, 1.23, 7.94], [-3.68, 5.68, 7.51], [-7.19, 3.43, 7.92], [-4.51, 2.51, 8.43], [-5.25, -1.35, 8.68], [-3.85, -0.28, 9.02], [-6.46, 1.04, 9.76], [-5.2, 2.28, 10.02], [-3.48, 4.48, 10.22], [-6.03, 3.67, 10.74], [-9.1, 1.72, 11.09], [-2.61, -0.34, 11.18], [-7.82, 3.36, 12.33], [-6.47, 1.32, 12.42], [-4.41, -0.63, 12.8], [-4.41, 4.78, 13.17], [-5.21, 0.77, 13.54], [-9.16, 1.99, 13.86], [-6.47, 3.22, 14.4], [-5.21, 4.43, 14.72], [-6.01, 0.42, 15.09], [-3.4, -0.39, 15.46], [-3.95, 3.89, 15.85], [-7.81, 1.86, 15.91], [-5.21, -0.7, 17.09], [-6.47, 3.5, 17.14], [-9.62, 1.55, 17.53], [-7.01, 0.74, 17.9], [-5.21, 2.95, 18.27], [-3.95, 4.17, 18.59], [-3.87, -0.83, 19.13], [-7.81, 0.39, 19.45], [-6.01, 2.6, 19.82], [-8.61, 1.79, 20.19], [-1.36, -0.17, 20.58], [-5.21, -2.18, 20.66], [-5.21, 1.52, 21.8], [-3.93, -0.55, 21.95], [-4.39, 3.75, 22.3], [-6.97, 2.91, 22.7], [-2.62, -1.08, 23.02], [-6.59, 0.22, 23.26], [-9.22, 1.48, 24.0], [-7.85, 2.61, 24.24], [-3.28, -1.33, 24.65], [-5.84, -2.08, 24.84], [-6.74, 1.94, 25.46], [-10.49, -0.17, 25.12], [-2.55, 1.23, 7.94], [-11.49, -0.54, 7.51], [-1.99, 3.43, 7.92], [-12.32, -3.71, 8.43], [-2.64, 4.87, 8.68], [-14.27, -0.28, 9.02], [-1.25, 1.04, 9.76], [-13.01, -3.95, 10.02], [-11.29, -1.74, 10.22], [-13.85, -2.55, 10.74], [-3.89, 1.72, 11.09], [-13.03, -0.34, 11.18], [-2.61, 3.36, 12.33], [-1.26, 1.32, 12.42], [-14.83, -0.63, 12.8], [-12.22, -1.44, 13.17], [-13.02, -5.45, 13.54], [-3.95, 1.99, 13.86], [-14.28, -3.01, 14.4], [-13.02, -1.79, 14.72], [-0.8, 0.42, 15.09], [-13.82, -0.39, 15.46], [-11.76, -2.34, 15.85], [-2.6, 1.86, 15.91], [-2.6, 5.52, 17.09], [-14.28, -2.73, 17.14], [-4.41, 1.55, 17.53], [-1.81, 0.74, 17.9], [-13.02, -3.27, 18.27], [-11.76, -2.06, 18.59], [-14.28, -0.83, 19.13], [-2.6, 0.39, 19.45], [-13.82, -3.62, 19.82], [-3.4, 1.79, 20.19], [-11.76, -0.16, 20.57], [-2.6, 4.04, 20.64], [-13.02, -4.74, 21.78], [-14.33, -0.58, 21.88], [-12.21, -2.53, 22.19], [-1.75, 2.96, 22.7], [-13.05, -1.17, 22.97], [-1.38, 0.16, 23.25], [-3.87, 1.47, 23.9], [-2.54, 2.6, 24.26], [-13.78, -1.48, 24.55], [-3.3, 3.97, 25.09], [-1.41, 1.9, 25.43], [-5.19, 0.14, 25.11], [-12.97, 1.23, 7.94], [-6.29, -0.54, 7.51], [-9.8, -2.79, 7.92], [-9.72, 2.51, 8.43], [-10.46, -1.35, 8.68], [-9.06, -0.28, 9.02], [-11.67, 1.04, 9.76], [-10.41, 2.28, 10.02], [-6.08, -1.74, 10.22], [-8.64, -2.55, 10.74], [-11.7, -4.5, 11.09], [-7.82, -0.34, 11.18], [-10.42, -2.87, 12.33], [-11.68, 1.32, 12.42], [-9.62, -0.63, 12.8], [-7.01, -1.44, 13.17], [-10.42, 0.77, 13.54], [-11.76, -4.24, 13.86], [-9.08, -3.01, 14.4], [-7.81, -1.79, 14.72], [-11.22, 0.42, 15.09], [-8.61, -0.39, 15.46], [-6.55, -2.34, 15.85], [-10.42, -4.36, 15.91], [-10.42, -0.7, 17.09], [-9.08, -2.73, 17.14], [-12.22, -4.68, 17.53], [-12.22, 0.74, 17.9], [-7.81, -3.27, 18.27], [-6.55, -2.06, 18.59], [-9.08, -0.83, 19.13], [-13.02, 0.39, 19.45], [-8.61, -3.62, 19.82], [-11.22, -4.43, 20.19], [-6.56, -0.16, 20.58], [-10.4, -2.19, 20.65], [-10.4, 1.48, 21.81], [-9.11, -0.56, 21.94], [-6.98, -2.48, 22.26], [-9.53, -3.39, 22.67], [-7.79, -1.08, 23.02], [-11.82, 0.09, 23.25], [-11.77, -4.89, 23.85], [-10.39, -3.8, 24.18], [-8.52, -1.35, 24.59], [-11.14, -2.36, 24.81], [-11.98, 1.71, 25.46], [-2.63, 6.18, 25.13], [-4.19, 1.5, 48.51], [-5.49, 4.61, 48.09], [-4.19, 1.5, 46.0], [-1.92, 0.71, 45.94], [-5.17, -0.84, 45.96], [-5.49, 4.61, 43.72], [-4.19, 1.5, 43.4], [-5.49, 4.61, 40.64], [-4.19, 1.5, 40.32], [-5.5, 4.61, 38.08], [-5.17, -0.83, 38.08], [-1.91, 0.72, 38.08], [-4.19, 1.5, 35.84], [-5.49, 4.61, 35.52], [-4.19, 1.5, 32.76], [-5.49, 4.61, 32.44], [-4.17, 1.43, 30.13], [-6.52, 2.09, 30.15], [-3.6, 4.0, 29.86], [-5.86, 3.88, 27.4], [-4.36, 1.01, 27.58], [-10.7, -1.62, 48.51], [-12.0, 1.5, 48.09], [-10.7, -1.61, 46.0], [-8.43, -2.4, 45.94], [-11.68, -3.95, 45.96], [-12.01, 1.5, 43.72], [-10.7, -1.61, 43.4], [-12.01, 1.5, 40.64], [-10.7, -1.61, 40.32], [-12.01, 1.5, 38.08], [-11.68, -3.95, 38.08], [-8.43, -2.39, 38.08], [-10.7, -1.61, 35.84], [-12.01, 1.5, 35.52], [-10.7, -1.61, 32.76], [-12.01, 1.5, 32.44], [-10.75, -1.58, 30.27], [-13.08, -0.96, 30.27], [-9.81, 0.76, 30.33], [-11.95, 1.69, 28.11], [-10.65, -1.32, 27.69], [-8.75, 3.05, 48.51], [-7.45, -0.06, 48.09], [-8.75, 3.06, 46.0], [-6.47, 2.27, 45.94], [-9.72, 0.72, 45.96], [-7.45, -0.06, 43.72], [-8.75, 3.05, 43.4], [-7.45, -0.06, 40.64], [-8.75, 3.06, 40.32], [-7.45, -0.06, 38.08], [-9.73, 0.72, 38.08], [-6.47, 2.28, 38.08], [-8.75, 3.05, 35.84], [-7.45, -0.06, 35.52], [-8.75, 3.06, 32.76], [-7.45, -0.06, 32.44], [-8.75, 3.05, 30.23], [-8.4, -2.26, 30.27], [-4.99, -0.94, 30.21], [-7.57, -0.14, 28.1], [-8.93, 2.94, 27.72], [-15.26, -0.06, 48.51], [-13.96, -3.17, 48.09], [-15.26, -0.05, 46.0], [-12.98, -0.84, 45.94], [-3.21, 3.83, 45.96], [-13.96, -3.17, 43.72], [-15.26, -0.06, 43.4], [-13.96, -3.17, 40.64], [-15.26, -0.06, 40.32], [-13.96, -3.17, 38.08], [-3.22, 3.83, 38.08], [-12.98, -0.83, 38.08], [-15.26, -0.06, 35.84], [-13.96, -3.17, 35.52], [-15.26, -0.06, 32.76], [-13.96, -3.17, 32.44], [-15.35, -0.07, 30.16], [-1.76, 1.25, 30.02], [-11.55, -3.94, 30.22], [-13.66, -2.92, 27.69], [-14.89, 0.17, 27.66]], "largest_force_eV_per_A": 0.021}, "run_times": ["structure search with the learned potential PET-MAD and D3 (228 atoms): 406 s on 16 vCPUs (Intel Xeon).", "r²SCAN+rVV10 potentials and edges of a bulk crystal in our DFT code, 2 runs (7 to 12 atoms): 6 to 10 s each on 16 vCPUs (AMD EPYC).", "HSE06 band edges of a bulk crystal in our DFT code, 2 runs (7 to 12 atoms): 9 to 10 s each on 16 vCPUs (AMD EPYC).", "r²SCAN+rVV10 relaxation of a slab in our DFT code, 3 runs (84 to 228 atoms): 224 to 2,320 s each on 16 vCPUs (Intel Xeon).", "r²SCAN+rVV10 single point of a slab in our DFT code, 3 runs (84 to 228 atoms): 58 to 916 s each on 16 vCPUs (AMD EPYC, Intel Xeon)."]}